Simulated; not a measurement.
{"formula": "Zr5AlSb2", "space_group": "I4/mcm", "property": "Bader charges", "method": {"name": "r²SCAN, with Bader's analysis of the density", "program": "our DFT code", "known_error": "In our tests on over 100 crystals, our DFT code's and VASP's mean charges of an element differed by 0.01 e in the median, and by about 0.3 e at most, in perchlorates, where our DFT code's match a calculation with all the electrons."}, "notes": ["Sites are numbered by element in the order of the structure's list, and are given only where an element's atoms differ by 0.05 e or more.", "A Bader charge is not an oxidation state: in a salt it's usually smaller, and in an alloy it also counts how the atoms share the space.", "Our own script averages the atoms' charges, and gives any maximum of the density on a bond between two like atoms of a non-metal or metalloid to those atoms.", "Electrons between the atoms, as in an electride, count as an atom's unless the density has a maximum there.", "The values leave out spin–orbit coupling."], "structure": {"cell": {"a": 11.155, "c": 5.549}, "sites": [["Zr", "4b", 0, 0.5, 0.25], ["Zr", "16k", 0.0767, 0.2144, 0], ["Al", "4a", 0, 0, 0.25], ["Sb", "8h", 0.1631, 0.6631, 0]], "relaxed_in": "r²SCAN", "starting_structure": "a guess, made by putting other elements into a known structure and scaling its cell"}, "values": {"mean_charges_e": {"Zr": 0.95, "Al": -1.3, "Sb": -1.72}, "charges_of_unlike_sites_e": {"Zr1": 0.82, "Zr2": 0.98}, "mean_basin_volumes_Å3": {"Zr": 18.0, "Al": 21.9, "Sb": 30.4}}, "ground_state": {"method": "r²SCAN", "program": "our DFT code", "energy_above_hull_meV_per_atom": 0, "magnetic_order": "none"}, "run_times": {"this_property": ["Our DFT code, r²SCAN single point with Bader charges (16 atoms, 320 k-points): 17 s on 16 vCPUs (AMD EPYC)."]}}